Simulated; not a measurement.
{"material": "P31c Si₃N₄(10-10) on P2/c GdTaO₄(001)", "family": "junctions of semiconductors and insulators", "design": {"substrate": "GdTaO4", "film": "Si3N4 P31c", "fit": 1}, "method": "One abrupt interface between two stoichiometric slabs in vacuum, at 0 K, with the film strained to the substrate. Indices are on the axes of each space group's standard setting. Each crystal was relaxed beforehand in r²SCAN+rVV10 in VASP. The learned potential PET-MAD ranked its faces and endings, and with D3 chose the arrangement, and but for magnetic metals and some other magnets set the film's thinning and inner displacements and each slab's far face, which DFT holds as they are. r²SCAN+rVV10 in our DFT code (PAW, 480 eV, dipole correction) relaxed up to 6 Å on each side of the interface, and the same atoms of each slab alone, for up to three pairs of endings. The values are those of the pair with the highest work of separation less the cost of its two cuts, which is the potential's less what the bare slabs gain in DFT. Band edges are those of the unstrained bulk crystals in HSE06, plus any spin–orbit shift from r²SCAN in VASP, lined up by the atoms' potentials in each slab's middle, and followed to the interface along any field there.", "check_against_measurements": {"summary": "The valence offsets were compared with published measurements on 103 pairs, whatever face was measured, and the conduction offsets on 40, many of them derived from measured gaps. They were 0.91 and 0.93 eV off (root mean square). Half of the valence offsets were within 0.38 eV, but 19 missed by over 1 eV, and the worst by 3.9 eV. Sorted afterwards, those with a face that is said to be made neutral by a partly filled plane, or with a warning of a field, did no better than predicting no change, and those with a gap of over 6 eV were about 1.2 eV off. The work and the dipole are unchecked. About a fifth of the library was added after this comparison: most of its magnets, ordered alloys and semimetals, every crystal of over 24 atoms, and those with Pr, Nd or a noble gas.", "properties": {"valence offset": {"bar": "missed, with a mean error in a change of 0.92 eV, against a bar of 0.35 and 1.76 for predicting no change", "least_change_taken_as_resolved": "0.95 eV"}, "conduction offset": {"bar": "missed, with a mean error in a change of 0.70 eV, against a bar of 0.35 and 1.42 for predicting no change", "least_change_taken_as_resolved": "0.95 eV"}}}, "known_limit": "Where our DFT code holds a lanthanide's 4f shell in the core, it uses pslibrary's PAW files with an added f projector. That projector was set by agreement with VASP, so a repeat in VASP isn't wholly independent.", "warnings": ["The 4f electrons of Gd are held in the core, as for a trivalent atom, by pslibrary's PAW files with an added f projector that was set by agreement with VASP.", "Only those faces of Si₃N₄ that have small cells were tried, so it may have one of lower energy.", "Nothing tests how far the two crystals would react in time, or whether this interface could be grown. Other faces, endings or oxygen contents can give very different values."], "caution": "Some of these results are doubtful; see the notes after them.", "substrate": {"formula": "GdTaO4", "space_group": "P2/c", "lattice_lengths_A": [5.141, 5.462, 5.326], "face": "(001)", "cells_in_the_ending": 1, "outer_planes_before_relaxing": "O, O at 0.5 Å, GdTa at 1.3 Å, O at 2.1 Å (the cut goes through a plane of O₂, and leaves it partly filled, with O)", "on_the_relaxed_bare_face": "each element's outermost atom lies at a depth of 0.0 Å for O, 1.1 Å for Gd and 1.1 Å for Ta", "hse06_gap_eV": 5.6, "r2scan_rvv10_gap_without_spin_orbit_coupling_eV": 4.54, "spin_orbit_coupling_included": true, "bare_ionisation_energy_eV": 8.45, "bare_electron_affinity_eV": 2.85}, "film": {"formula": "Si3N4", "space_group": "P31c", "lattice_lengths_A": [7.744, 7.744, 5.614], "face": "(10-10)", "cells_in_the_ending": 1, "outer_planes_before_relaxing": "N₂, Si₂N at 0.5 Å, Si at 1.1 Å, Si at 1.7 Å (the cut goes through a plane of N₄, and leaves it partly filled, with N₂)", "on_the_relaxed_bare_face": "each element's outermost atom lies at a depth of 0.0 Å for N and 0.7 Å for Si", "note": "The lattice lengths are the unstrained crystal's, and the bare levels the strained film's.", "hse06_gap_eV": 6.14, "r2scan_rvv10_gap_without_spin_orbit_coupling_eV": 5.31, "spin_orbit_coupling_included": false, "bare_ionisation_energy_eV": 8.37, "bare_electron_affinity_eV": 2.22}, "fit": "2 cells of Si₃N₄(10-10) on 3 of GdTaO₄(001), with [0001] along [010], in 84.2 Å² and 294 atoms; the film is strained by −0.4% and −2.7% in the plane and +1.0% along its normal", "values": {"valence_offset_eV": 1.72, "conduction_offset_eV": 2.27, "work_of_separation_J_per_m2": 2.63, "shortest_distance_across_A": 1.6, "interface_dipole_eV": 1.63, "alignment": "staggered (type II), with the lower conduction edge in GdTaO₄ and the higher valence edge in Si₃N₄"}, "standard_errors": {}, "definitions": {"valence_offset_eV": "The film's valence edge less the substrate's.", "conduction_offset_eV": "The film's conduction edge less the substrate's.", "work_of_separation_J_per_m2": "The energy to part the interface into two relaxed slabs, with the film still strained.", "shortest_distance_across_A": "The shortest distance between an atom of the substrate and one of the film.", "interface_dipole_eV": "How far joining raises the film's levels against the substrate's, from where a common vacuum level puts them."}, "search": ["the learned potential PET-MAD, with D3's dispersion, relaxed 64 placings of 2 pairs of endings, and has a work of separation of 2.73 J/m² for this one", "GdTaO₄ ends, before relaxing and in one cell of its face, in O, O at 0.5 Å, GdTa at 1.3 Å, O at 2.1 Å (the cut goes through a plane of O₂, and leaves it partly filled, with O)", "Si₃N₄ ends, before relaxing and in one cell of its face, in N₂, Si₂N at 0.5 Å, Si at 1.1 Å, Si at 1.7 Å (the cut goes through a plane of N₄, and leaves it partly filled, with N₂)", "the potential has no spin, and was given Y in place of Gd"], "other_endings": ["in the same DFT with Si₃N₄ ending in Si, SiN at 0.7 Å, N₄ at 1.2 Å, Si at 1.7 Å (the cut goes through a plane of Si₂, and leaves it partly filled, with Si), which ranks 0.53 J/m² behind: valence offset +2.31 eV, conduction offset +2.85 eV, dipole +0.35 eV and work of separation 2.14 J/m², with a bare ionisation energy of 6.49 eV for Si₃N₄ and Si–O nearest across (its joined cell's furthest atom, of Gd, moved 1.93 Å; less sure, for states deep in a bare slab's gap, a rearranged joined cell and the start of a reaction or of mixing)"], "bonding": "shortest distance across 1.60 Å (Si–O, the film's atom first); contacts within 1.17 times their covalent radii and 0.7 Å of both atoms' shortest: Si–O 5.9 per nm² at 1.60–1.70 Å, N–Ta 4.7 per nm² at 2.09–2.44 Å, N–Gd 5.9 per nm² at 2.28–2.79 Å", "structure": {"cell_A": [[0.0, 5.462, 0.0], [-15.423, 0.0, 0.0], [0.0, 0.0, 51.84]], "symbols": "O O Gd Ta O O O O Gd Ta O O O O Gd Ta O O O O Gd Ta O O O O Gd Ta O O O O Gd Ta O O O O Gd Ta O O O O Gd Ta O O O O Gd Ta O O O O Gd Ta O O O O Gd Ta O O O O Gd Ta O O O O Gd Ta O O O O Gd Ta O O O O Gd Ta O O O O Gd Ta O O O O Gd Ta O O O O Gd Ta O O O O Gd Ta O O O O Gd Ta O O O O Gd Ta O O N N N Si Si Si Si N N N N N Si Si Si Si N N N N N Si Si Si Si N N N N N N Si Si Si Si N N N N N Si Si Si Si N N N N N Si Si Si Si N N N N N N Si Si Si Si N N N N N Si Si Si Si N N N N N Si Si Si Si N N N N N N Si Si Si Si N N N N N Si Si Si Si N N N N N Si Si Si Si N N N N N N Si Si Si Si N N N N N Si Si Si Si N N N N N Si Si Si Si N N N N N N Si Si Si Si N N N N N Si Si Si Si N N N N N Si Si Si Si N N N", "substrate_atoms": 126, "positions_from_the_learned_potential_A": [[-10.03, 2.74, 6.51], [-6.91, 5.14, 6.69], [-8.4, 1.29, 7.61], [-5.8, 3.94, 7.55], [-9.62, 5.08, 8.3], [-7.12, 2.97, 8.64], [-9.79, 2.45, 9.11], [-7.19, 0.41, 9.37], [-8.59, 4.16, 10.19], [-6.0, 1.62, 10.2], [-9.99, 0.4, 11.0], [-7.35, 2.41, 11.41], [-10.11, 3.02, 11.62], [-7.5, 5.01, 12.04], [-8.89, 1.28, 12.82], [-6.32, 3.79, 12.82], [-10.28, 5.01, 13.6], [-7.65, 3.07, 14.1], [-5.29, 2.39, 14.19], [-7.81, 0.46, 14.68], [-9.2, 4.18, 15.47], [-6.63, 1.68, 15.47], [-5.45, 0.46, 16.25], [-7.96, 2.39, 16.74], [-5.6, 3.07, 16.83], [-8.12, 5.01, 17.33], [-9.51, 1.28, 18.11], [-6.94, 3.79, 18.11], [-5.76, 5.01, 18.89], [-8.27, 3.04, 19.36], [-5.91, 2.34, 19.48], [-8.47, 0.46, 19.88], [-9.88, 4.22, 20.73], [-7.29, 1.63, 20.69], [-6.21, 0.2, 21.46], [-8.53, 2.57, 21.87], [-6.14, 2.83, 22.13], [-8.61, 5.18, 22.31], [-9.71, 1.38, 23.4], [-7.38, 4.06, 23.15], [-5.85, 4.63, 24.04], [-8.5, 3.11, 24.44], [-4.89, 2.74, 6.51], [-1.77, 5.14, 6.69], [-3.26, 1.29, 7.61], [-0.66, 3.94, 7.55], [-4.47, 5.08, 8.3], [-1.98, 2.97, 8.64], [-4.65, 2.45, 9.11], [-2.05, 0.41, 9.37], [-3.45, 4.16, 10.19], [-0.86, 1.62, 10.2], [-4.85, 0.4, 11.0], [-2.21, 2.41, 11.41], [-4.97, 3.02, 11.62], [-2.36, 5.01, 12.04], [-3.75, 1.28, 12.82], [-1.18, 3.79, 12.82], [-5.14, 5.01, 13.6], [-2.51, 3.07, 14.1], [-0.15, 2.39, 14.19], [-2.67, 0.46, 14.68], [-4.06, 4.18, 15.47], [-1.49, 1.68, 15.47], [-0.31, 0.46, 16.25], [-2.82, 2.39, 16.74], [-0.46, 3.07, 16.83], [-2.98, 5.01, 17.33], [-4.37, 1.28, 18.11], [-1.8, 3.79, 18.11], [-0.62, 5.01, 18.89], [-3.12, 3.0, 19.34], [-0.74, 2.35, 19.45], [-3.24, 0.41, 19.92], [-4.64, 4.06, 20.62], [-2.01, 1.58, 20.71], [-0.84, 0.48, 21.69], [-3.49, 2.28, 21.88], [-1.19, 3.09, 22.0], [-3.56, 4.83, 22.38], [-4.94, 1.03, 23.03], [-2.62, 3.47, 23.35], [-0.95, 3.33, 24.44], [-3.16, 1.89, 24.44], [-15.17, 2.74, 6.51], [-12.05, 5.14, 6.69], [-13.54, 1.29, 7.61], [-10.94, 3.94, 7.55], [-14.76, 5.08, 8.3], [-12.26, 2.97, 8.64], [-14.93, 2.45, 9.11], [-12.33, 0.41, 9.37], [-13.73, 4.16, 10.19], [-11.14, 1.62, 10.2], [-15.13, 0.4, 11.0], [-12.49, 2.41, 11.41], [-15.25, 3.02, 11.62], [-12.64, 5.01, 12.04], [-14.03, 1.28, 12.82], [-11.46, 3.79, 12.82], [-15.42, 5.01, 13.6], [-12.79, 3.07, 14.1], [-10.44, 2.39, 14.19], [-12.95, 0.46, 14.68], [-14.34, 4.18, 15.47], [-11.77, 1.68, 15.47], [-10.59, 0.46, 16.25], [-13.1, 2.39, 16.74], [-10.74, 3.07, 16.83], [-13.26, 5.01, 17.33], [-14.65, 1.28, 18.11], [-12.08, 3.79, 18.11], [-10.9, 5.01, 18.89], [-13.4, 3.13, 19.42], [-11.04, 2.41, 19.56], [-13.54, 0.55, 20.04], [-14.91, 4.22, 20.81], [-12.38, 1.74, 20.88], [-11.18, 0.58, 21.73], [-13.66, 2.53, 22.12], [-11.29, 3.29, 22.29], [-13.79, 5.05, 22.6], [-15.09, 1.44, 23.42], [-12.51, 4.11, 23.61], [-10.99, 2.01, 24.99], [-13.48, 3.08, 24.94], [-9.23, 4.27, 44.75], [-6.98, 2.31, 45.33], [-11.9, 3.0, 45.17], [-13.18, 2.16, 44.65], [-7.88, 3.32, 44.45], [-10.64, 3.25, 44.15], [-9.61, 0.13, 43.48], [-10.39, 1.69, 43.24], [-10.79, 4.47, 42.92], [-13.17, 1.34, 43.09], [-7.63, 3.04, 42.78], [-8.14, 0.24, 42.55], [-7.0, 1.51, 42.3], [-11.75, 1.48, 42.05], [-7.96, 4.24, 41.63], [-10.93, 4.23, 41.27], [-12.0, 2.93, 41.05], [-11.52, 0.3, 40.76], [-9.33, 3.91, 40.66], [-6.66, 1.72, 40.61], [-6.68, 4.45, 40.52], [-5.73, 3.08, 40.13], [-6.77, 0.41, 39.54], [-11.56, 0.41, 39.02], [-9.1, 4.23, 38.99], [-8.29, 0.28, 38.73], [-10.72, 4.48, 38.45], [-5.46, 3.14, 38.42], [-5.46, 0.41, 38.42], [-10.72, 1.75, 38.39], [-8.29, 3.01, 38.11], [-9.1, 1.5, 37.84], [-11.56, 3.14, 37.82], [-6.77, 3.13, 37.3], [-5.75, 0.4, 36.71], [-6.69, 1.75, 36.28], [-6.67, 4.48, 36.26], [-9.3, 1.17, 36.16], [-11.47, 3.02, 36.09], [-12.02, 0.28, 35.78], [-10.86, 1.51, 35.5], [-7.96, 1.51, 35.13], [-11.82, 4.24, 34.94], [-7.0, 4.24, 34.57], [-8.16, 3.01, 34.28], [-7.62, 0.29, 33.97], [-5.45, 3.9, 33.91], [-10.52, 1.75, 33.81], [-10.55, 4.48, 33.79], [-9.61, 3.13, 33.35], [-10.63, 0.41, 32.77], [-7.7, 0.41, 32.25], [-12.96, 4.23, 32.22], [-12.14, 0.28, 31.96], [-6.87, 4.48, 31.68], [-9.32, 3.14, 31.65], [-9.32, 0.41, 31.64], [-6.87, 1.75, 31.61], [-12.15, 3.01, 31.33], [-12.96, 1.5, 31.07], [-7.7, 3.14, 31.04], [-10.63, 3.12, 30.52], [-9.6, 0.35, 29.93], [-10.53, 1.73, 29.52], [-10.53, 4.45, 29.47], [-13.15, 1.17, 29.4], [-7.65, 2.99, 29.31], [-8.15, 0.16, 29.03], [-7.07, 1.45, 28.78], [-11.81, 1.53, 28.37], [-7.93, 4.17, 28.04], [-10.86, 4.26, 27.77], [-12.01, 3.03, 27.51], [-11.42, 0.33, 27.23], [-9.33, 3.97, 27.02], [-6.95, 1.65, 27.11], [-6.61, 4.34, 26.82], [-5.79, 2.8, 26.56], [-6.78, 0.39, 25.9], [-11.58, 0.63, 25.53], [-9.24, 4.34, 25.33], [-8.15, 0.15, 24.89], [-10.79, 4.8, 24.66], [-13.14, 0.31, 24.95], [-1.52, 4.27, 44.75], [-14.69, 2.31, 45.33], [-4.19, 3.0, 45.17], [-5.46, 2.16, 44.65], [-0.16, 3.32, 44.45], [-2.93, 3.25, 44.15], [-1.89, 0.13, 43.48], [-2.68, 1.69, 43.24], [-3.07, 4.47, 42.92], [-5.46, 1.34, 43.09], [-15.34, 3.04, 42.78], [-0.43, 0.24, 42.55], [-14.71, 1.51, 42.3], [-4.03, 1.48, 42.05], [-0.25, 4.24, 41.63], [-3.21, 4.23, 41.27], [-4.29, 2.93, 41.05], [-3.81, 0.3, 40.76], [-1.62, 3.91, 40.66], [-14.38, 1.72, 40.61], [-14.39, 4.45, 40.52], [-13.44, 3.08, 40.13], [-14.49, 0.41, 39.54], [-3.85, 0.41, 39.02], [-1.39, 4.23, 38.99], [-0.58, 0.28, 38.73], [-3.01, 4.48, 38.45], [-13.17, 3.14, 38.42], [-13.17, 0.41, 38.42], [-3.01, 1.75, 38.39], [-0.58, 3.01, 38.11], [-1.39, 1.5, 37.84], [-3.84, 3.14, 37.82], [-14.49, 3.13, 37.3], [-13.47, 0.4, 36.71], [-14.4, 1.75, 36.28], [-14.38, 4.48, 36.26], [-1.59, 1.17, 36.16], [-3.76, 3.02, 36.09], [-4.31, 0.28, 35.78], [-3.15, 1.51, 35.5], [-0.25, 1.51, 35.13], [-4.11, 4.24, 34.94], [-14.71, 4.24, 34.57], [-0.45, 3.01, 34.28], [-15.33, 0.29, 33.97], [-13.16, 3.9, 33.91], [-2.81, 1.75, 33.81], [-2.84, 4.48, 33.79], [-1.9, 3.13, 33.35], [-2.92, 0.41, 32.77], [-15.41, 0.41, 32.25], [-5.24, 4.23, 32.22], [-4.43, 0.28, 31.96], [-14.58, 4.48, 31.68], [-1.6, 3.14, 31.65], [-1.61, 0.41, 31.64], [-14.58, 1.75, 31.61], [-4.43, 3.01, 31.33], [-5.25, 1.5, 31.07], [-15.41, 3.14, 31.04], [-2.92, 3.15, 30.53], [-1.9, 0.4, 29.94], [-2.83, 1.76, 29.55], [-2.84, 4.49, 29.47], [-5.46, 1.16, 29.39], [-15.36, 2.99, 29.34], [-0.45, 0.26, 29.04], [-14.71, 1.5, 28.75], [-4.09, 1.53, 28.41], [-0.26, 4.23, 28.19], [-3.16, 4.26, 27.77], [-4.32, 2.99, 27.5], [-3.65, 0.39, 27.23], [-1.59, 3.93, 27.14], [-14.32, 1.71, 27.1], [-14.36, 4.45, 27.13], [-13.48, 3.1, 26.61], [-14.41, 0.33, 26.07], [-3.71, 0.76, 25.54], [-1.39, 4.51, 25.53], [-0.45, 0.38, 25.25], [-3.01, 4.77, 24.92], [-5.4, 1.41, 25.31]], "relaxed_positions_A": [[-10.03, 2.74, 6.51], [-6.91, 5.14, 6.69], [-8.4, 1.29, 7.61], [-5.8, 3.94, 7.55], [-9.62, 5.08, 8.3], [-7.12, 2.97, 8.64], [-9.79, 2.45, 9.11], [-7.19, 0.41, 9.37], [-8.59, 4.16, 10.19], [-6.0, 1.62, 10.2], [-9.99, 0.4, 11.0], [-7.35, 2.41, 11.41], [-10.11, 3.02, 11.62], [-7.5, 5.01, 12.04], [-8.89, 1.28, 12.82], [-6.32, 3.79, 12.82], [-10.28, 5.01, 13.6], [-7.65, 3.07, 14.1], [-5.29, 2.39, 14.19], [-7.81, 0.46, 14.68], [-9.2, 4.18, 15.47], [-6.63, 1.68, 15.47], [-5.45, 0.46, 16.25], [-7.96, 2.39, 16.74], [-5.6, 3.07, 16.83], [-8.12, 5.01, 17.33], [-9.51, 1.28, 18.11], [-6.94, 3.79, 18.11], [-5.76, 5.01, 18.89], [-8.27, 3.06, 19.36], [-5.92, 2.35, 19.48], [-8.46, 0.47, 19.9], [-9.88, 4.23, 20.77], [-7.29, 1.66, 20.72], [-6.19, 0.24, 21.45], [-8.54, 2.59, 21.9], [-6.16, 2.84, 22.15], [-8.57, 5.22, 22.35], [-9.75, 1.41, 23.44], [-7.4, 4.06, 23.22], [-5.84, 4.59, 24.04], [-8.53, 3.12, 24.5], [-4.89, 2.74, 6.51], [-1.77, 5.14, 6.69], [-3.26, 1.29, 7.61], [-0.66, 3.94, 7.55], [-4.47, 5.08, 8.3], [-1.98, 2.97, 8.64], [-4.65, 2.45, 9.11], [-2.05, 0.41, 9.37], [-3.45, 4.16, 10.19], [-0.86, 1.62, 10.2], [-4.85, 0.4, 11.0], [-2.21, 2.41, 11.41], [-4.97, 3.02, 11.62], [-2.36, 5.01, 12.04], [-3.75, 1.28, 12.82], [-1.18, 3.79, 12.82], [-5.14, 5.01, 13.6], [-2.51, 3.07, 14.1], [-0.15, 2.39, 14.19], [-2.67, 0.46, 14.68], [-4.06, 4.18, 15.47], [-1.49, 1.68, 15.47], [-0.31, 0.46, 16.25], [-2.82, 2.39, 16.74], [-0.46, 3.07, 16.83], [-2.98, 5.01, 17.33], [-4.37, 1.28, 18.11], [-1.8, 3.79, 18.11], [-0.62, 5.01, 18.89], [-3.11, 3.02, 19.35], [-0.74, 2.36, 19.48], [-3.23, 0.42, 19.95], [-4.65, 4.07, 20.66], [-2.01, 1.6, 20.75], [-0.85, 0.47, 21.7], [-3.48, 2.3, 21.93], [-1.17, 3.06, 22.06], [-3.51, 4.86, 22.41], [-4.95, 1.04, 23.09], [-2.63, 3.5, 23.41], [-0.97, 3.4, 24.49], [-3.18, 1.94, 24.52], [-15.17, 2.74, 6.51], [-12.05, 5.14, 6.69], [-13.54, 1.29, 7.61], [-10.94, 3.94, 7.55], [-14.76, 5.08, 8.3], [-12.26, 2.97, 8.64], [-14.93, 2.45, 9.11], [-12.33, 0.41, 9.37], [-13.73, 4.16, 10.19], [-11.14, 1.62, 10.2], [-15.13, 0.4, 11.0], [-12.49, 2.41, 11.41], [-15.25, 3.02, 11.62], [-12.64, 5.01, 12.04], [-14.03, 1.28, 12.82], [-11.46, 3.79, 12.82], [-15.42, 5.01, 13.6], [-12.79, 3.07, 14.1], [-10.44, 2.39, 14.19], [-12.95, 0.46, 14.68], [-14.34, 4.18, 15.47], [-11.77, 1.68, 15.47], [-10.59, 0.46, 16.25], [-13.1, 2.39, 16.74], [-10.74, 3.07, 16.83], [-13.26, 5.01, 17.33], [-14.65, 1.28, 18.11], [-12.08, 3.79, 18.11], [-10.9, 5.01, 18.89], [-13.41, 3.11, 19.4], [-11.05, 2.42, 19.58], [-13.52, 0.52, 20.04], [-14.9, 4.21, 20.84], [-12.38, 1.73, 20.88], [-11.19, 0.57, 21.74], [-13.68, 2.51, 22.09], [-11.3, 3.27, 22.37], [-13.78, 5.03, 22.67], [-15.13, 1.48, 23.46], [-12.51, 4.11, 23.71], [-11.05, 2.05, 25.06], [-13.51, 3.08, 24.99], [-9.25, 4.28, 44.84], [-7.0, 2.32, 45.42], [-11.92, 3.02, 45.26], [-13.2, 2.17, 44.74], [-7.9, 3.33, 44.53], [-10.66, 3.26, 44.24], [-9.63, 0.14, 43.56], [-10.41, 1.7, 43.33], [-10.81, 4.48, 43.01], [-13.19, 1.35, 43.18], [-7.65, 3.05, 42.87], [-8.16, 0.25, 42.63], [-7.02, 1.52, 42.39], [-11.77, 1.5, 42.13], [-7.98, 4.26, 41.71], [-10.95, 4.24, 41.36], [-12.02, 2.94, 41.14], [-11.54, 0.31, 40.85], [-9.35, 3.93, 40.75], [-6.68, 1.73, 40.7], [-6.7, 4.47, 40.6], [-5.75, 3.09, 40.22], [-6.8, 0.42, 39.63], [-11.58, 0.42, 39.11], [-9.12, 4.25, 39.08], [-8.31, 0.29, 38.82], [-10.74, 4.49, 38.54], [-5.48, 3.15, 38.51], [-5.48, 0.42, 38.51], [-10.74, 1.76, 38.47], [-8.31, 3.02, 38.2], [-9.12, 1.51, 37.93], [-11.58, 3.15, 37.91], [-6.8, 3.15, 37.39], [-5.78, 0.41, 36.8], [-6.71, 1.76, 36.37], [-6.69, 4.49, 36.34], [-9.32, 1.19, 36.24], [-11.5, 3.03, 36.18], [-12.04, 0.29, 35.87], [-10.88, 1.53, 35.58], [-7.98, 1.52, 35.22], [-11.84, 4.26, 35.02], [-7.02, 4.26, 34.66], [-8.18, 3.02, 34.37], [-7.64, 0.3, 34.06], [-5.47, 3.92, 33.99], [-10.55, 1.76, 33.9], [-10.57, 4.5, 33.87], [-9.63, 3.14, 33.44], [-10.65, 0.42, 32.86], [-7.72, 0.42, 32.33], [-12.98, 4.25, 32.31], [-12.17, 0.29, 32.05], [-6.89, 4.49, 31.77], [-9.34, 3.15, 31.74], [-9.34, 0.42, 31.73], [-6.89, 1.76, 31.7], [-12.17, 3.02, 31.42], [-12.98, 1.51, 31.16], [-7.72, 3.15, 31.13], [-10.65, 3.13, 30.61], [-9.63, 0.37, 30.02], [-10.55, 1.74, 29.6], [-10.55, 4.46, 29.55], [-13.17, 1.19, 29.48], [-7.68, 3.01, 29.39], [-8.17, 0.18, 29.11], [-7.09, 1.47, 28.86], [-11.83, 1.55, 28.45], [-7.95, 4.19, 28.14], [-10.88, 4.28, 27.85], [-12.03, 3.04, 27.58], [-11.44, 0.35, 27.3], [-9.35, 3.99, 27.09], [-6.97, 1.67, 27.19], [-6.63, 4.36, 26.9], [-5.81, 2.82, 26.65], [-6.81, 0.41, 25.99], [-11.6, 0.65, 25.61], [-9.24, 4.36, 25.41], [-8.15, 0.15, 24.95], [-10.78, 4.84, 24.72], [-13.15, 0.3, 25.03], [-1.54, 4.28, 44.84], [-14.71, 2.32, 45.42], [-4.21, 3.02, 45.26], [-5.49, 2.17, 44.74], [-0.19, 3.33, 44.53], [-2.95, 3.26, 44.24], [-1.92, 0.14, 43.56], [-2.7, 1.7, 43.33], [-3.1, 4.48, 43.01], [-5.48, 1.35, 43.18], [-15.36, 3.05, 42.87], [-0.45, 0.25, 42.63], [-14.73, 1.52, 42.39], [-4.06, 1.5, 42.13], [-0.27, 4.26, 41.71], [-3.24, 4.24, 41.36], [-4.31, 2.94, 41.14], [-3.83, 0.31, 40.85], [-1.64, 3.93, 40.75], [-14.4, 1.73, 40.7], [-14.41, 4.47, 40.6], [-13.47, 3.09, 40.22], [-14.51, 0.42, 39.63], [-3.87, 0.42, 39.11], [-1.41, 4.25, 39.08], [-0.6, 0.29, 38.82], [-3.03, 4.49, 38.54], [-13.19, 3.15, 38.51], [-13.2, 0.42, 38.51], [-3.03, 1.76, 38.47], [-0.6, 3.02, 38.2], [-1.41, 1.51, 37.93], [-3.87, 3.15, 37.91], [-14.51, 3.15, 37.39], [-13.49, 0.41, 36.8], [-14.43, 1.76, 36.37], [-14.4, 4.49, 36.34], [-1.61, 1.19, 36.24], [-3.78, 3.03, 36.18], [-4.33, 0.29, 35.87], [-3.17, 1.53, 35.58], [-0.27, 1.52, 35.22], [-4.13, 4.26, 35.02], [-14.74, 4.26, 34.66], [-0.47, 3.02, 34.37], [-15.35, 0.3, 34.06], [-13.18, 3.92, 33.99], [-2.84, 1.76, 33.9], [-2.86, 4.5, 33.87], [-1.92, 3.14, 33.44], [-2.94, 0.42, 32.86], [-15.43, 0.42, 32.33], [-5.27, 4.25, 32.31], [-4.45, 0.29, 32.05], [-14.6, 4.49, 31.77], [-1.63, 3.15, 31.74], [-1.63, 0.42, 31.73], [-14.6, 1.76, 31.7], [-4.46, 3.02, 31.42], [-5.27, 1.51, 31.16], [-15.43, 3.15, 31.13], [-2.94, 3.16, 30.62], [-1.92, 0.41, 30.02], [-2.85, 1.78, 29.62], [-2.86, 4.5, 29.55], [-5.48, 1.19, 29.47], [-15.39, 3.0, 29.41], [-0.47, 0.28, 29.11], [-14.73, 1.51, 28.83], [-4.11, 1.55, 28.49], [-0.29, 4.24, 28.27], [-3.18, 4.27, 27.85], [-4.34, 3.0, 27.56], [-3.67, 0.4, 27.31], [-1.62, 3.95, 27.2], [-14.34, 1.72, 27.17], [-14.39, 4.46, 27.19], [-13.51, 3.12, 26.69], [-14.44, 0.35, 26.14], [-3.74, 0.79, 25.63], [-1.43, 4.55, 25.6], [-0.48, 0.43, 25.32], [-3.04, 4.8, 24.98], [-5.43, 1.4, 25.4]], "largest_force_eV_per_A": 0.055}, "notes_on_the_results": {"warnings": ["GdTaO₄'s bare levels, and so the dipole, are those of its partly filled plane, and may be far from a real surface's. So may the line-up, where the crystals hardly bond.", "Si₃N₄'s bare levels, and so the dipole, are those of its partly filled plane, and may be far from a real surface's. So may the line-up, where the crystals hardly bond.", "The joined cell has rearranged, moving an atom of O in GdTaO₄ by 2.7 Å, and another search could end elsewhere.", "The crystals have begun to react or mix, and the values include that. These atoms have lost at least half of their shortest bonds to their own crystal, and are bonded to the other: 1 O of GdTaO₄ (from Ta to Si).", "Alone, the slab of Si₃N₄ has rearranged, moving an atom of N by 1.2 Å. Its bare levels are that slab's, and the work is measured against it."]}, "run_times": ["structure search with the learned potential PET-MAD and D3 (294 atoms): 1,319 s on 16 vCPUs (Intel Xeon).", "r²SCAN+rVV10 potentials and edges of a bulk crystal in our DFT code (12 atoms): 5 s on 16 vCPUs (AMD EPYC).", "HSE06 band edges of a bulk crystal in our DFT code (12 atoms): 31 s on 16 vCPUs (AMD EPYC).", "r²SCAN+rVV10 potentials and edges of a bulk crystal in our DFT code (28 atoms): 8 s on 16 vCPUs (AMD EPYC).", "HSE06 band edges of a bulk crystal in our DFT code (28 atoms): 12 s on 16 vCPUs (AMD EPYC).", "r²SCAN+rVV10 relaxation of a slab in our DFT code, 5 runs (126 to 294 atoms): 685 to 14,027 s each on 16 vCPUs (Intel Xeon).", "r²SCAN+rVV10 single point of a slab in our DFT code, 3 runs (126 to 294 atoms): 230 to 3,064 s each on 16 vCPUs (Intel Xeon).", "r²SCAN+rVV10 relaxation of a slab in our DFT code, 2 runs (168 atoms): 438 to 668 s each on 16 vCPUs (Intel Xeon).", "r²SCAN+rVV10 single point of a slab in our DFT code, 2 runs (168 atoms): 70 to 103 s each on 16 vCPUs (Intel Xeon)."]}